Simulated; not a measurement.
{"material": "P6₂22 CrSi₂(10-10) on I-42d CuInTe₂(110)", "family": "junctions of semiconductors and insulators", "design": {"substrate": "CuInTe2", "film": "CrSi2", "fit": 1}, "method": "One abrupt interface between two stoichiometric slabs in vacuum, at 0 K, with the film strained to the substrate. Indices are on the axes of each space group's standard setting. Each crystal was relaxed beforehand in r²SCAN+rVV10 in VASP. The learned potential PET-MAD ranked its faces and endings, and with D3 chose the arrangement, and but for magnetic metals and some other magnets set the film's thinning and inner displacements and each slab's far face, which DFT holds as they are. r²SCAN+rVV10 in our DFT code (PAW, 480 eV, dipole correction) relaxed up to 6 Å on each side of the interface, and the same atoms of each slab alone, for up to three pairs of endings. The values are those of the pair with the highest work of separation less the cost of its two cuts, which is the potential's less what the bare slabs gain in DFT. Band edges are those of the unstrained bulk crystals in HSE06, plus any spin–orbit shift from r²SCAN in VASP, lined up by the atoms' potentials in each slab's middle, and followed to the interface along any field there.", "check_against_measurements": {"summary": "The valence offsets were compared with published measurements on 103 pairs, whatever face was measured, and the conduction offsets on 40, many of them derived from measured gaps. They were 0.91 and 0.93 eV off (root mean square). Half of the valence offsets were within 0.38 eV, but 19 missed by over 1 eV, and the worst by 3.9 eV. Sorted afterwards, those with a face that is said to be made neutral by a partly filled plane, or with a warning of a field, did no better than predicting no change, and those with a gap of over 6 eV were about 1.2 eV off. The work and the dipole are unchecked. About a fifth of the library was added after this comparison: most of its magnets, ordered alloys and semimetals, every crystal of over 24 atoms, and those with Pr, Nd or a noble gas.", "properties": {"valence offset": {"bar": "missed, with a mean error in a change of 0.92 eV, against a bar of 0.35 and 1.76 for predicting no change", "least_change_taken_as_resolved": "0.95 eV"}, "conduction offset": {"bar": "missed, with a mean error in a change of 0.70 eV, against a bar of 0.35 and 1.42 for predicting no change", "least_change_taken_as_resolved": "0.95 eV"}}}, "known_limit": "Our DFT code often warns that a k-mesh, which is shifted off Γ, lacks the crystal's symmetry. For 107 bulk crystals with that warning, the HSE06 gaps were within 0.1 eV of VASP's. Its effect on the slabs is untested.", "warnings": ["Nothing tests how far the two crystals would react in time, or whether this interface could be grown. Other faces, endings or oxygen contents can give very different values."], "caution": "Some of these results are doubtful; see the notes after them.", "substrate": {"formula": "CuInTe2", "space_group": "I-42d", "lattice_lengths_A": [6.209, 6.209, 12.407], "face": "(110)", "cells_in_the_ending": 1, "outer_planes_before_relaxing": "CuInTe, Te at 0.3 Å, CuInTe at 2.3 Å, Te at 2.5 Å", "on_the_relaxed_bare_face": "each element's outermost atom lies at a depth of 0.0 Å for Te, 0.9 Å for Cu and 0.9 Å for In", "hse06_gap_eV": 0.83, "r2scan_rvv10_gap_without_spin_orbit_coupling_eV": 0.46, "spin_orbit_coupling_included": true, "bare_ionisation_energy_eV": 5.0, "bare_electron_affinity_eV": 4.17}, "film": {"formula": "CrSi2", "space_group": "P6_222", "lattice_lengths_A": [4.361, 4.361, 6.31], "face": "(10-10)", "cells_in_the_ending": 1, "outer_planes_before_relaxing": "Cr, Si at 0.6 Å, Si₂ at 1.3 Å, Cr at 1.9 Å (the cut goes through a plane of Cr₂, and leaves it partly filled, with Cr)", "on_the_relaxed_bare_face": "each element's outermost atom lies at a depth of 0.0 Å for Cr and 0.4 Å for Si", "note": "The lattice lengths are the unstrained crystal's, and the bare levels the strained film's.", "hse06_gap_eV": 1.38, "r2scan_rvv10_gap_without_spin_orbit_coupling_eV": 0.57, "spin_orbit_coupling_included": false, "bare_ionisation_energy_eV": 4.09, "bare_electron_affinity_eV": 2.71}, "fit": "2 cells of CrSi₂(10-10) on 1 of CuInTe₂(110), with [1-21-3] along [1-11], in 54.5 Å² and 152 atoms; the film is strained by +0.7% and −1.7% in the plane and +0.6% along its normal", "values": {"valence_offset_eV": 0.23, "conduction_offset_eV": 0.78, "work_of_separation_J_per_m2": 1.76, "shortest_distance_across_A": 2.37, "interface_dipole_eV": -0.69, "alignment": "staggered (type II), with the lower conduction edge in CuInTe₂ and the higher valence edge in CrSi₂"}, "standard_errors": {}, "definitions": {"valence_offset_eV": "The film's valence edge less the substrate's.", "conduction_offset_eV": "The film's conduction edge less the substrate's.", "work_of_separation_J_per_m2": "The energy to part the interface into two relaxed slabs, with the film still strained.", "shortest_distance_across_A": "The shortest distance between an atom of the substrate and one of the film.", "interface_dipole_eV": "How far joining raises the film's levels against the substrate's, from where a common vacuum level puts them."}, "search": ["the learned potential PET-MAD, with D3's dispersion, relaxed 32 placings, and has a work of separation of 1.72 J/m² for this one", "CuInTe₂ ends, before relaxing and in one cell of its face, in CuInTe, Te at 0.3 Å, CuInTe at 2.3 Å, Te at 2.5 Å", "CrSi₂ ends, before relaxing and in one cell of its face, in Cr, Si at 0.6 Å, Si₂ at 1.3 Å, Cr at 1.9 Å (the cut goes through a plane of Cr₂, and leaves it partly filled, with Cr)", "CrSi₂ is chiral, and the search may have laid it in either hand"], "other_endings": [], "bonding": "shortest distance across 2.37 Å (Si–Cu, the film's atom first); contacts within 1.17 times their covalent radii and 0.7 Å of both atoms' shortest: Si–Cu 3.7 per nm² at 2.37–2.40 Å, Si–In 3.7 per nm² at 2.66–2.81 Å, Cr–Te 7.3 per nm² at 2.68–3.05 Å, Cr–Cu 1.8 per nm² at 2.74 Å, Si–Te 3.7 per nm² at 2.83–2.88 Å, Cr–In 1.8 per nm² at 2.85 Å", "structure": {"cell_A": [[7.6, 0.0, 0.0], [-2.527, 7.167, 0.0], [0.0, 0.0, 60.48]], "symbols": "Te Cu In Te Te Cu In Te Te Cu In Te Te Cu In Te Te Cu In Te Te Cu In Te Te Cu In Te Te Cu In Te Te Cu In Te Te Cu In Te Te Cu In Te Cr Si Si Si Cr Si Si Si Cr Cr Si Si Si Cr Si Si Si Cr Cr Si Si Si Cr Si Si Si Cr Cr Si Si Si Cr Si Si Si Cr Cr Si Si Si Cr Si Si Si Cr Cr Si Si Si Cr Si Si Si Cr Cr Si Si Si Cr Si Si Si Cr Cr Si Si Si Cr Si Si Si Cr Cr Si Si Si Cr Si Si Si Cr Cr Si Si Si Cr Si Si Si Cr Cr Si Si Si Cr Si Si Si Cr Cr Si Si Si Cr Si Si Si Cr", "substrate_atoms": 44, "positions_from_the_learned_potential_A": [[-0.02, 2.8, 7.17], [2.16, 3.86, 7.98], [7.07, 0.18, 8.0], [2.29, 6.18, 7.06], [3.76, 2.51, 9.39], [1.48, 7.07, 9.33], [-1.27, 3.65, 9.52], [-1.06, 6.42, 9.69], [2.63, 6.36, 11.54], [-2.52, 7.16, 11.68], [2.54, 3.55, 11.7], [-0.08, 2.56, 11.85], [-1.35, 6.15, 13.74], [6.34, 3.58, 13.89], [3.8, 0.0, 13.89], [3.89, 2.81, 14.04], [0.09, 2.81, 15.94], [2.54, 3.58, 16.09], [7.6, 0.0, 16.09], [2.45, 6.15, 16.24], [3.72, 2.56, 18.13], [3.8, 0.0, 18.28], [6.34, 3.58, 18.28], [-1.17, 6.39, 18.43], [2.63, 6.39, 20.33], [7.6, 0.0, 20.48], [2.54, 3.58, 20.48], [-0.08, 2.56, 20.63], [-1.35, 6.15, 22.52], [6.34, 3.58, 22.67], [3.8, 0.0, 22.67], [3.89, 2.81, 22.82], [0.11, 2.77, 24.67], [2.52, 3.6, 24.83], [-2.5, 7.13, 24.92], [2.46, 6.15, 25.0], [3.65, 2.55, 26.87], [3.72, 0.0, 26.97], [6.28, 3.5, 26.95], [-1.2, 6.3, 27.31], [2.43, 6.42, 29.09], [-1.81, 7.15, 29.71], [3.32, 3.72, 29.42], [0.04, 2.47, 29.2], [1.31, 1.46, 53.42], [3.59, 1.15, 53.0], [1.94, 6.03, 52.59], [2.56, 3.3, 52.49], [-0.18, 6.5, 51.64], [1.25, 1.53, 51.11], [5.94, 0.83, 51.0], [3.59, 1.14, 50.48], [2.56, 3.25, 49.75], [2.13, 6.23, 49.73], [-0.19, 6.52, 49.16], [5.93, 0.86, 48.51], [1.3, 1.45, 48.54], [3.61, 1.15, 47.88], [2.56, 3.25, 47.25], [2.14, 6.22, 47.25], [-0.18, 6.53, 46.62], [1.29, 1.46, 45.98], [5.93, 0.86, 45.98], [3.61, 1.16, 45.35], [2.13, 6.24, 44.72], [2.56, 3.24, 44.72], [-0.19, 6.53, 44.08], [1.29, 1.46, 43.45], [5.93, 0.85, 43.45], [3.61, 1.16, 42.82], [2.56, 3.25, 42.18], [2.14, 6.23, 42.18], [-0.18, 6.53, 41.55], [5.93, 0.86, 40.92], [1.29, 1.45, 40.92], [3.61, 1.15, 40.29], [2.56, 3.25, 39.66], [2.14, 6.22, 39.66], [-0.18, 6.53, 39.02], [1.29, 1.46, 38.39], [5.93, 0.86, 38.39], [3.61, 1.16, 37.75], [2.13, 6.24, 37.12], [2.56, 3.24, 37.12], [-0.18, 6.53, 36.52], [1.29, 1.45, 35.87], [5.92, 0.86, 35.85], [3.6, 1.14, 35.21], [2.55, 3.24, 34.63], [2.14, 6.23, 34.63], [-0.19, 6.52, 33.88], [6.01, 0.85, 33.27], [1.23, 1.41, 33.37], [3.6, 1.14, 32.75], [2.45, 3.04, 32.03], [2.18, 6.28, 31.93], [4.91, 2.88, 31.36], [6.04, 0.86, 30.88], [3.85, 5.05, 53.42], [-1.48, 4.73, 53.0], [-0.6, 2.45, 52.59], [5.09, 6.88, 52.49], [4.88, 2.92, 51.64], [3.78, 5.11, 51.11], [0.87, 4.42, 51.0], [-1.47, 4.73, 50.48], [5.09, 6.84, 49.75], [-0.4, 2.64, 49.73], [4.87, 2.94, 49.16], [0.87, 4.44, 48.51], [3.83, 5.03, 48.54], [-1.45, 4.74, 47.88], [5.09, 6.84, 47.25], [-0.4, 2.64, 47.25], [4.88, 2.95, 46.62], [3.82, 5.04, 45.98], [0.87, 4.44, 45.98], [-1.45, 4.74, 45.35], [-0.4, 2.65, 44.72], [5.09, 6.82, 44.72], [4.88, 2.95, 44.08], [3.82, 5.04, 43.45], [0.87, 4.43, 43.45], [-1.45, 4.74, 42.82], [5.09, 6.83, 42.18], [-0.4, 2.65, 42.18], [4.88, 2.95, 41.55], [0.87, 4.45, 40.92], [3.83, 5.03, 40.92], [-1.45, 4.74, 40.29], [5.09, 6.84, 39.66], [-0.4, 2.64, 39.66], [4.88, 2.95, 39.02], [3.82, 5.04, 38.39], [0.87, 4.44, 38.39], [-1.45, 4.74, 37.75], [-0.4, 2.65, 37.12], [5.09, 6.82, 37.12], [4.88, 2.94, 36.52], [3.83, 5.04, 35.87], [0.86, 4.44, 35.85], [-1.45, 4.73, 35.22], [5.09, 6.83, 34.64], [-0.39, 2.65, 34.64], [4.88, 2.92, 33.91], [0.93, 4.47, 33.29], [3.78, 5.01, 33.36], [-1.47, 4.72, 32.77], [5.0, 6.57, 31.89], [-0.35, 2.7, 31.99], [-0.17, 6.48, 31.3], [0.97, 4.43, 30.87]], "relaxed_positions_A": [[-0.02, 2.8, 7.17], [2.16, 3.86, 7.98], [7.07, 0.18, 8.0], [2.29, 6.18, 7.06], [3.76, 2.51, 9.39], [1.48, 7.07, 9.33], [-1.27, 3.65, 9.52], [-1.06, 6.42, 9.69], [2.63, 6.36, 11.54], [-2.52, 7.16, 11.68], [2.54, 3.55, 11.7], [-0.08, 2.56, 11.85], [-1.35, 6.15, 13.74], [6.34, 3.58, 13.89], [3.8, 0.0, 13.89], [3.89, 2.81, 14.04], [0.09, 2.81, 15.94], [2.54, 3.58, 16.09], [7.6, 0.0, 16.09], [2.45, 6.15, 16.24], [3.72, 2.56, 18.13], [3.8, 0.0, 18.28], [6.34, 3.58, 18.28], [-1.17, 6.39, 18.43], [2.63, 6.39, 20.33], [7.6, 0.0, 20.48], [2.54, 3.58, 20.48], [-0.08, 2.56, 20.63], [-1.35, 6.15, 22.52], [6.34, 3.58, 22.67], [3.8, 0.0, 22.67], [3.89, 2.81, 22.82], [0.09, 2.76, 24.66], [2.5, 3.6, 24.82], [-2.48, 7.12, 24.93], [2.46, 6.14, 25.0], [3.63, 2.51, 26.85], [3.74, -0.03, 26.98], [6.27, 3.47, 26.96], [-1.18, 6.28, 27.33], [2.51, 6.34, 29.08], [-1.85, 7.08, 29.74], [3.26, 3.61, 29.42], [0.04, 2.41, 29.19], [1.32, 1.48, 53.42], [3.6, 1.17, 53.01], [1.95, 6.06, 52.59], [2.57, 3.32, 52.49], [-0.17, 6.52, 51.65], [1.26, 1.55, 51.12], [5.95, 0.86, 51.0], [3.6, 1.17, 50.48], [2.57, 3.27, 49.76], [2.14, 6.25, 49.73], [-0.18, 6.54, 49.17], [5.94, 0.88, 48.51], [1.3, 1.47, 48.55], [3.62, 1.18, 47.88], [2.57, 3.28, 47.26], [2.15, 6.25, 47.26], [-0.17, 6.55, 46.62], [1.3, 1.48, 45.99], [5.94, 0.88, 45.99], [3.62, 1.18, 45.35], [2.14, 6.26, 44.72], [2.57, 3.26, 44.72], [-0.18, 6.55, 44.09], [1.3, 1.48, 43.46], [5.94, 0.87, 43.46], [3.62, 1.18, 42.82], [2.57, 3.27, 42.19], [2.15, 6.25, 42.19], [-0.17, 6.55, 41.56], [5.94, 0.89, 40.92], [1.3, 1.47, 40.92], [3.62, 1.18, 40.29], [2.57, 3.28, 39.66], [2.15, 6.25, 39.66], [-0.17, 6.55, 39.02], [1.3, 1.48, 38.39], [5.94, 0.88, 38.39], [3.62, 1.18, 37.76], [2.14, 6.26, 37.12], [2.57, 3.26, 37.12], [-0.17, 6.55, 36.5], [1.3, 1.48, 35.88], [5.94, 0.89, 35.86], [3.61, 1.17, 35.22], [2.56, 3.27, 34.63], [2.15, 6.26, 34.6], [-0.18, 6.55, 33.89], [5.98, 0.89, 33.3], [1.26, 1.46, 33.38], [3.6, 1.17, 32.75], [2.47, 3.14, 32.07], [2.15, 6.3, 31.94], [4.9, 2.9, 31.39], [5.99, 0.88, 30.91], [3.86, 5.07, 53.42], [-1.47, 4.75, 53.01], [-0.59, 2.47, 52.59], [5.1, 6.9, 52.49], [4.89, 2.94, 51.65], [3.79, 5.14, 51.12], [0.88, 4.44, 51.0], [-1.46, 4.75, 50.48], [5.1, 6.86, 49.76], [-0.39, 2.67, 49.73], [4.88, 2.96, 49.17], [0.88, 4.47, 48.51], [3.84, 5.05, 48.55], [-1.44, 4.76, 47.88], [5.1, 6.86, 47.26], [-0.39, 2.66, 47.26], [4.89, 2.97, 46.62], [3.83, 5.06, 45.99], [0.88, 4.46, 45.99], [-1.44, 4.76, 45.35], [-0.39, 2.68, 44.72], [5.1, 6.84, 44.72], [4.89, 2.97, 44.09], [3.83, 5.07, 43.46], [0.88, 4.45, 43.46], [-1.44, 4.76, 42.82], [5.1, 6.85, 42.19], [-0.39, 2.67, 42.19], [4.89, 2.97, 41.56], [0.88, 4.47, 40.92], [3.83, 5.05, 40.92], [-1.44, 4.76, 40.29], [5.1, 6.86, 39.66], [-0.39, 2.66, 39.66], [4.89, 2.97, 39.02], [3.83, 5.06, 38.39], [0.88, 4.46, 38.39], [-1.44, 4.76, 37.76], [-0.39, 2.68, 37.12], [5.1, 6.84, 37.12], [4.89, 2.97, 36.5], [3.84, 5.06, 35.87], [0.87, 4.47, 35.86], [-1.45, 4.76, 35.22], [5.1, 6.85, 34.61], [-0.39, 2.67, 34.61], [4.88, 2.96, 33.94], [0.9, 4.48, 33.3], [3.8, 5.03, 33.36], [-1.48, 4.74, 32.76], [5.02, 6.71, 32.0], [-0.38, 2.71, 31.97], [-0.19, 6.44, 31.31], [0.96, 4.43, 30.89]], "largest_force_eV_per_A": 0.034}, "notes_on_the_results": {"warnings": ["Alone, the slab of CrSi₂ has states deep in its gap, as a face that isn't fully reconstructed does. Its bare levels, the dipole and the work may therefore be far from a real surface's, and so may the line-up where the crystals hardly bond."]}, "run_times": ["structure search with the learned potential PET-MAD and D3 (152 atoms): 359 s on 16 vCPUs (AMD EPYC).", "r²SCAN+rVV10 potentials and edges of a bulk crystal in our DFT code, 2 runs (8 to 9 atoms): 7 s each on 16 vCPUs (AMD EPYC).", "HSE06 band edges of a bulk crystal in our DFT code, 2 runs (8 to 9 atoms): 14 to 22 s each on 16 vCPUs (AMD EPYC, Intel Xeon).", "r²SCAN+rVV10 relaxation of a slab in our DFT code, 3 runs (44 to 152 atoms): 64 to 549 s each on 16 vCPUs (Intel Xeon).", "r²SCAN+rVV10 single point of a slab in our DFT code, 3 runs (44 to 152 atoms): 52 to 423 s each on 16 vCPUs (AMD EPYC, Intel Xeon)."]}